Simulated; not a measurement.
{"title": "Ordered monolayers of R–Si(OH)₃ (R = butyl) on hydroxylated monoclinic ZrO₂(-111), with 4.5 bridging OH per nm²", "method": "Plane-wave PAW DFT in VASP 6.6.1, at 0 K with no vibrations. rev-vdW-DF2 relaxed the structures, and r²SCAN+rVV10, optB88-vdW and BEEF-vdW are single points on those. The three vdW-DFs use VASP's recommended PAW datasets at 500 eV, and r²SCAN+rVV10 harder ones at 600 eV. The single points have real-space projectors, a dipole correction and on a metal a finer mesh of k-points than the relaxations. Smearing is Gaussian, of 0.15 eV on a metal and otherwise 0.03, and energies are extrapolated to none. At each density, rigid molecules with extended chains were packed from random starts, the learned potential PET-MAD-S with D3 relaxed and varied the best of those, and DFT relaxed the lowest few. The free molecule is the lowest of up to four conformers, with its chain extended.", "known_errors": "This kind of calculation missed our marks against measured monolayers, each of which was compared at its measured density, or else at the one with the lowest energy per molecule. For 33 layers the change of work function was off by 0.5 to 0.6 eV (69 to 87%, by the functional), mostly too negative, which is about as poor as guessing one value. Only 8 of those were measured from a clean face, and there rev-vdW-DF2 was off by 0.4 eV (56%). The tilts of 22 were off by 23° (109%), mostly too large. The thicknesses of 13 were off by 18%, and the densities of 18 by 19%, both mostly too small. The energies are unchecked. A second, harder search of 55 random layers found a packing over 0.1 eV lower for 3 of them, by up to 0.3 eV (16%). It moved their changes of work function, which depend strongly on the packing, by about 0.14 eV (12%) on average, and by up to 1.6 eV. Finer k-points moved 16 layers' energies by at most 0.02 eV (0.3% on average). The layer is a perfect crystal with at most three molecules in its cell, on a flat face. So small a cell can space the heads unevenly, which overstates a layer's crowding. A real layer has disordered chains, domains and pinholes, and may rebuild the face, as thiolates do on Cu, Ag and Au by binding adatoms. The search started from the stated form of the head, with acidic protons free to move, so another form may be lower. No barrier to forming the layer, or to its falling apart, was calculated. The energies leave out the entropy that a gas loses on binding, and any solvent, so they don't by themselves say which density forms. Its silanols aren't condensed with each other, as a real silane layer's partly are.", "face": {"name": "hydroxylated monoclinic ZrO₂(-111), with 4.5 bridging OH per nm²", "made": "The slab was cut from the bulk crystal, with 3 trilayers, of which the lowest is held. Water was split on it, at places that were sought with the learned potential PET-MAD and ranked in r²SCAN+rVV10. Its back has the same ending, which is held too. It keeps the lattice constants of r²SCAN+rVV10, and was relaxed again in each layer's own cell.", "caveat": "Every OH bridges two Zr, whereas half of those on the like face of HfO₂ are terminal, so the two differ in their sites as well as their cation."}, "molecule": {"formula": "C₄H₁₂O₃Si", "smiles": "O[Si](O)(O)CCCC", "R": "butyl"}, "equation": "O–H* + R–Si(OH)₃ → O–Si(OH)₂R* + H₂O", "notation": "* marks what is on the face, and a negative energy is downhill from the clean face and the gas. A tilt is from the face's normal, and the thickness runs from the clean face's highest atom to each molecule's highest, both other than H, and is averaged over the cell's molecules. The change of work function is that of the vacuum level over the face, against that under the slab. It leaves out band bending.", "layers": [{"molecules_per_nm²": 4.51, "area_per_molecule_Å²": 22.2, "molecules_in_the_cell": 2, "k_points": "3×3", "energy_of_the_equation_per_molecule_eV": {"rev-vdW-DF2": -1.33, "r²SCAN+rVV10": -1.41, "optB88-vdW": -1.54, "BEEF-vdW": -0.84}, "energy_per_area_in_rev-vdW-DF2_eV_per_nm²": -6.0, "change_of_work_function_eV": {"rev-vdW-DF2": -0.05, "r²SCAN+rVV10": 0.02, "optB88-vdW": -0.05, "BEEF-vdW": 0.0}, "tilt_of_each_tail_degrees": [32, 8], "thickness_Å": 6.4, "gauche_bonds_within_the_cell's_tails": 0, "each_molecule's_bonds_to_the_face_Å": ["Si–O 1.62, O–Zr 2.30, O–Zr 2.66", "Si–O 1.65"], "packings_relaxed_with_the_potential": 80, "DFT's_other_packings_above_it_eV_per_molecule": [0.03, 0.22], "notes_on_the_results": {"doubts": ["One of the face's O has moved by 1.6 Å under the layer, and the values include that change of the face."]}}, {"molecules_per_nm²": 2.25, "area_per_molecule_Å²": 44.3, "molecules_in_the_cell": 1, "k_points": "3×3", "energy_of_the_equation_per_molecule_eV": {"rev-vdW-DF2": -1.75, "r²SCAN+rVV10": -1.86, "optB88-vdW": -1.94, "BEEF-vdW": -1.38}, "energy_per_area_in_rev-vdW-DF2_eV_per_nm²": -3.9, "change_of_work_function_eV": {"rev-vdW-DF2": -0.7, "r²SCAN+rVV10": -0.65, "optB88-vdW": -0.7, "BEEF-vdW": -0.66}, "tilt_of_each_tail_degrees": [74], "thickness_Å": 3.5, "gauche_bonds_within_the_cell's_tails": 0, "each_molecule's_bonds_to_the_face_Å": ["Si–O 1.64, O–Zr 2.18"], "packings_relaxed_with_the_potential": 64, "DFT's_other_packings_above_it_eV_per_molecule": [0.04, 0.07], "doubts": ["Some of these results are doubtful; see the notes after them."], "notes_on_the_results": {"doubts": ["Protons moved as it relaxed. In each cell the molecules have given 1 to the face, where by the equation they give none. The values are of the relaxed structure.", "Protons have made water of 1 of the face's own O in each cell, which stays in the layer.", "One of the face's O has moved by 1.0 Å under the layer, and the values include that change of the face."]}}], "between_the_densities": {"molecules_per_nm²_with_the_lowest_energy_per_molecule": {"rev-vdW-DF2": 2.25, "r²SCAN+rVV10": 2.25, "optB88-vdW": 2.25, "BEEF-vdW": 2.25}, "one_density_is_within_0.05_eV_of_the_lowest_in_every_method": true, "energy_of_each_added_molecule_eV": {"from 2.25 to 4.51 per nm²": {"rev-vdW-DF2": -0.9, "r²SCAN+rVV10": -1.0, "optB88-vdW": -1.1, "BEEF-vdW": -0.3}}, "note": "An added molecule's energy is a small difference between two layers, which magnifies their errors several times."}, "structure_of_one_layer": {"molecules_per_nm²": 4.51, "cell_Å": [[6.32, 3.705, 0.0], [-5.65, 3.705, 0.0], [0.0, 0.0, 36.0]], "atoms_Å": ["O -0.31 2.76 1.40 held", "H 0.14 2.00 1.00 held", "O -4.02 3.33 1.66 held", "H 1.79 6.41 1.13 held", "O 5.01 4.13 2.31 held", "O 2.50 4.40 2.56 held", "O -1.50 4.38 2.63 held", "Zr -2.29 2.35 2.65 held", "Zr 3.74 2.63 3.04 held", "Zr 0.57 3.81 3.10 held", "O 1.75 2.01 3.18 held", "Zr 0.50 0.40 3.40 held", "O 0.24 5.85 3.74 held", "O -0.66 2.23 4.03 held", "O -3.40 3.07 4.24 held", "O 3.79 2.99 5.00", "O 1.03 3.90 5.33", "O 0.24 0.31 5.55", "Zr -0.11 5.74 5.87", "O -1.40 4.16 6.09", "Zr -0.27 2.33 6.19", "Zr -3.35 3.54 6.27", "O -2.24 1.72 6.41", "Zr 2.79 3.84 6.60", "O 1.80 1.85 6.88", "O 1.64 5.69 7.12", "O 4.57 2.95 7.48", "O -0.23 2.69 8.23", "O -3.06 3.64 8.49", "O 2.41 3.70 8.70", "Zr 1.50 1.73 9.06", "O 0.24 0.14 9.53", "Zr 2.02 5.72 9.27", "Zr 4.52 3.28 9.48", "Zr -1.28 3.56 9.84", "O -2.28 1.60 9.74", "O 0.07 5.14 9.64", "O -2.35 5.42 10.14", "O 0.63 2.60 10.86", "O -1.91 3.18 11.82", "Si -2.80 1.93 12.34", "O -4.30 2.07 11.57", "O -2.25 0.35 11.99", "C -3.02 2.05 14.20", "C -2.45 0.88 15.02", "C -2.55 1.11 16.53", "C -1.95 -0.03 17.35", "H -4.78 2.89 11.94", "H -2.78 -0.42 12.40", "H -2.53 2.99 14.51", "H -4.09 2.19 14.44", "H -2.97 -0.06 14.76", "H -1.39 0.70 14.76", "H -3.61 1.26 16.81", "H -2.04 2.06 16.78", "H -2.03 0.15 18.43", "H -2.46 -0.98 17.13", "H -0.88 -0.17 17.11", "Si 0.96 2.16 12.42", "O 0.36 0.61 12.69", "O 2.59 1.97 12.76", "C 0.44 3.41 13.71", "C 0.60 2.95 15.18", "C 0.08 4.01 16.16", "C 0.28 3.62 17.62", "H -0.61 0.48 12.48", "H 3.04 1.18 12.35", "H 1.05 4.31 13.53", "H -0.60 3.72 13.52", "H 0.05 2.01 15.34", "H 1.65 2.72 15.40", "H -0.99 4.19 15.96", "H 0.59 4.97 15.96", "H -0.10 4.40 18.30", "H -0.24 2.68 17.87", "H 1.35 3.47 17.85"]}, "run_times": ["rev-vdW-DF2 relaxation of a molecule in VASP, with the learned potential PET-MAD-S choosing the steps, 2 runs (20 atoms): 282 to 337 s each on 32 vCPUs (AMD EPYC).", "single points of a molecule in VASP, in rev-vdW-DF2, optB88-vdW, BEEF-vdW (20 atoms): 287 s on 32 vCPUs (AMD EPYC).", "single points of a molecule in VASP, in r²SCAN+rVV10 (20 atoms): 212 s on 32 vCPUs (Intel Xeon).", "rev-vdW-DF2 relaxation of a molecule in VASP, with the learned potential PET-MAD-S choosing the steps (3 atoms): 206 s on 8 vCPUs (AMD EPYC).", "single points of a molecule in VASP, in rev-vdW-DF2, optB88-vdW, BEEF-vdW (3 atoms): 410 s on 8 vCPUs (AMD EPYC).", "single points of a molecule in VASP, in r²SCAN+rVV10 (3 atoms): 295 s on 8 vCPUs (AMD EPYC).", "search over packings with the learned potential PET-MAD-S and D3 (76 atoms): 371 s on 32 vCPUs (AMD EPYC).", "rev-vdW-DF2 relaxation in VASP, with the learned potential PET-MAD-S choosing the steps, 6 runs (59 to 76 atoms): 423 to 712 s each on 32 vCPUs (AMD EPYC).", "rev-vdW-DF2 relaxation in VASP, with the learned potential PET-MAD-S choosing the steps, 3 runs (42 atoms): 589 to 1,420 s each on 16 vCPUs (AMD EPYC).", "single points in VASP, in rev-vdW-DF2, optB88-vdW, BEEF-vdW, 2 runs (59 to 76 atoms): 489 to 536 s each on 32 vCPUs (AMD EPYC).", "single points in VASP, in r²SCAN+rVV10, 3 runs (42 to 76 atoms): 494 to 711 s each on 32 vCPUs (AMD EPYC, Intel Xeon).", "single points in VASP, in rev-vdW-DF2, with spin, 2 runs (59 to 76 atoms): 415 to 423 s each on 32 vCPUs (AMD EPYC).", "single points in VASP, in rev-vdW-DF2, optB88-vdW, BEEF-vdW (42 atoms): 711 s on 16 vCPUs (Intel Xeon).", "search over packings with the learned potential PET-MAD-S and D3 (59 atoms): 312 s on 16 vCPUs (Intel Xeon)."]}